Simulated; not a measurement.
{"formula": "Mn3PSe8", "space_group": "R-3m", "property": "Bader charges", "method": {"name": "r²SCAN+rVV10, with Bader's analysis of the density", "program": "our DFT code", "known_error": "In our tests on over 100 crystals, our DFT code's and VASP's mean charges of an element differed by 0.01 e in the median, and by about 0.3 e at most, in perchlorates, where our DFT code's match a calculation with all the electrons."}, "notes": ["Sites are numbered by element in the order of the structure's list, and are given only where an element's atoms differ by 0.05 e or more.", "A Bader charge is not an oxidation state: in a salt it's usually smaller, and in an alloy it also counts how the atoms share the space.", "Our own script averages the atoms' charges, and gives any maximum of the density on a bond between two like atoms of a non-metal or metalloid to those atoms.", "The remaining notes are on the crystal's structure and ground state.", "r²SCAN+rVV10 can choose the wrong magnetic order, or give one to a crystal that really has none."], "caution": "The crystal's structure or ground state is in some doubt; see the notes after the results.", "structure": {"cell": {"a": 7.059, "c": 17.889}, "sites": [["Mn", "9d", 0.5, 0, 0.5], ["P", "3b", 0, 0, 0.5], ["Se", "6c", 0, 0, 0.2451], ["Se", "18h", 0.1665, 0.8335, 0.0894]], "relaxed_in": "r²SCAN+rVV10", "starting_structure": "a guess, made by putting other elements into another crystal's structure, and relaxing or resizing it with learned potentials"}, "values": {"mean_charges_e": {"Mn": 1.13, "P": 0.52, "Se": -0.49}, "charges_of_unlike_sites_e": {"Se1": -0.58, "Se2": -0.46}, "mean_basin_volumes_Å3": {"Mn": 10.0, "P": 13.1, "Se": 26.8}}, "ground_state": {"method": "r²SCAN+rVV10", "program": "our DFT code", "energy_above_hull_meV_per_atom": 34, "magnetic_order": "antiferromagnetic"}, "notes_on_the_results": {"notes": ["The remaining notes are on the crystal's structure and ground state.", "Calculated moments can open a gap as narrow as this crystal's in one that is really a metal, as r²SCAN's do in TaSe₂, though a real gap may also be wider."]}, "run_times": {"this_property": ["Our DFT code, r²SCAN+rVV10 single point with Bader charges (24 atoms, 196 k-points, spin-polarised): 59 s on 16 vCPUs (AMD EPYC)."]}}